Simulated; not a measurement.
{"formula": "Ti2SiSb3", "space_group": "P-4m2", "property": "plasma frequency and Fermi velocity", "method": {"name": "r²SCAN", "program": "The DFT code and BoltzTraP2 26.3.1", "known_error": "In our tests on 28 metals, its plasma frequencies missed the measured ones by 13% in the median and were mostly too high, most of all in the magnets Fe and FeSn, at 1.7 and 2.6 times the measured."}, "notes": ["BoltzTraP2 interpolated the bands from 168 irreducible k-points. The sums over the Fermi surface are at 300 K, without spin–orbit coupling. The plasma frequency is Drude's, unscreened. All electrons are taken to have one mean free path λ, which isn't calculated. Correlations that make electrons heavier are left out."], "values": {"plasma_frequency_eV": 2.86, "rms_fermi_velocity_1e5_m_per_s": 4.16, "resistivity_times_mean_free_path_1e-16_ohm_m2": 26.0, "lowest_plasma_frequency_eV": 1.44, "highest_plasma_frequency_eV": 3.36, "resistivity_times_mean_free_path_along_best_axis_1e-16_ohm_m2": 19.0, "resistivity_times_mean_free_path_along_worst_axis_1e-16_ohm_m2": 101}, "structure": {"cell": {"a": 3.799, "c": 8.248}, "sites": [["Ti", "2g", 0, 0.5, 0.2509], ["Si", "1a", 0, 0, 0], ["Sb", "1b", 0.5, 0.5, 0], ["Sb", "2g", 0, 0.5, 0.6143]], "relaxed_in": "r²SCAN", "starting_structure": "a guess, made by putting other elements into a structure that a learned potential had relaxed, and scaling its cell"}, "ground_state": {"method": "r²SCAN", "program": "dft", "energy_above_hull_meV_per_atom": 84, "magnetic_order": "none"}, "notes_on_the_results": {"notes": ["The plasma frequency is 3.36 eV in the ab plane and 1.44 along c, with a root mean square of 2.86. On their own k-mesh, these sums have 0.36 states per eV and atom at the Fermi level.", "The resistivity times λ is 19.0 × 10⁻¹⁶ Ω m² in the ab plane and 101 along c, with a harmonic mean of 26.0."]}, "run_times": {"this_property": ["r²SCAN single point with band energies, 2 runs (6 atoms, 384 k-points): 13 s (bands at 72 k-points) and 16 s (bands at 168 k-points) on 4 vCPUs (AMD EPYC).", "r²SCAN single point with band energies (6 atoms, 384 k-points, bands at 320 k-points): 10 s on 16 vCPUs (Intel Xeon).", "BoltzTraP2, band interpolation and Boltzmann transport, 2 runs (6 atoms, 4 bands): 3 s (168 irreducible k-points) and 4 s (72 irreducible k-points) on 4 vCPUs (AMD EPYC).", "Together these used 5.1 vCPU-minutes."]}}